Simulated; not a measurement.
{"formula": "Ba4ZnIr3O12", "space_group": "R-3m", "property": "magnetic ordering temperature, exchange couplings and magnons", "method": {"name": "r²SCAN linear response, with a classical Monte Carlo", "program": "The DFT code and UppASD 6.0.2"}, "notes": ["These values belong to the calculated collinear order, which may well not be the real one, and another order would have others.", "The spins are turned slightly, with all the electrons free to relax, and the energy is mapped on E = −Σ J e·e over pairs of unit vectors, so a positive J favours parallel spins.", "The Curie–Weiss temperature is much rougher than an ordering temperature, and can have the wrong sign where couplings compete.", "A coupling's neighbours are the number of such pairs that an atom of its first site has, on average.", "An element's sites are numbered as they come in the structure.", "The values leave out spin–orbit coupling.", "The remaining notes are on the crystal's structure and ground state.", "Without a U, r²SCAN can turn an insulating oxide or halide with moments into a metal.", "The magnetic orders were compared without spin–orbit coupling, which is strong on Ir, and can change which is lowest.", "r²SCAN can give a metal moments that are too large, or that the real one lacks, and can choose the wrong order."], "caution": "Some of these results are doubtful; see the notes after them.", "values": {"neel_temperature_K": 51, "mean_field_temperature_K": 151, "curie_weiss_temperature_K": -116, "model_keeps_the_order": true, "magnon_bandwidth_meV": 32, "fastest_magnon_speed_km_per_s": 20, "slowest_magnon_speed_km_per_s": 9.2, "mean_spins_with_what_they_induce_μB": {"Ir2": 1.89}, "chief_couplings": [{"pair": "Ir2–Ir2", "distance_Å": 5.12, "neighbours": 1, "spins": "opposed", "J_meV": -30.2}, {"pair": "Ir2–Ir2", "distance_Å": 5.61, "neighbours": 3, "spins": "opposed", "J_meV": -0.5}, {"pair": "Ir2–Ir2", "distance_Å": 5.78, "neighbours": 6, "spins": "parallel", "J_meV": 0.6}, {"pair": "Ir2–Ir2", "distance_Å": 8.05, "neighbours": 3, "spins": "opposed", "J_meV": -1.1}, {"pair": "Ir2–Ir2", "distance_Å": 10.0, "neighbours": 6, "spins": "parallel", "J_meV": -0.24}, {"pair": "Ir2–Ir2", "distance_Å": 10.19, "neighbours": 6, "spins": "parallel", "J_meV": 0.32}]}, "structure": {"cell": {"a": 5.776, "c": 28.892}, "sites": [["Ba", "6c", 0, 0, 0.1235], ["Ba", "6c", 0, 0, 0.291], ["Zn", "3a", 0, 0, 0], ["Ir", "3b", 0, 0, 0.5], ["Ir", "6c", 0, 0, 0.4114], ["O", "18h", 0.1568, 0.8432, 0.456], ["O", "18h", 0.1619, 0.8381, 0.6254]], "relaxed_in": "r²SCAN", "starting_structure": "a guess, made by putting other elements into another crystal's structure, and relaxing or resizing it with learned potentials"}, "ground_state": {"method": "r²SCAN", "program": "dft", "energy_above_hull_meV_per_atom": 2, "magnetic_order": "antiferromagnetic"}, "notes_on_the_results": {"notes": ["An oxide or a halide without a gap is often a false metal, whose couplings can be far from the real crystal's.", "In this calculation it is a metal. The moment on O2 (0.17 μB) counts as induced, and not as a spin. Induced moments are by Hirshfeld's partitioning.", "All of one atom's couplings add up to: Ir2 +39.1 meV. In such a sum each counts as positive where it favours this order. The model fades them out between 12 and 24 Å, and each sum is of the faded ones, though the chief couplings are given whole. In the model, parallel spins lie 35 meV per spin above this order, with the structure held.", "In the model this order is stable against every small turn, so no spiral, canting or other order lies lower.", "The magnons are from linear spin-wave theory without anisotropy. The higher magnons would be broadened by the electrons' spin flips.", "The response is on a k-mesh of 392 points, with a smearing of 0.1 eV.", "A metal's distant couplings converge slowly. In our test on 142 metals of up to 16 atoms, by the force theorem, a k-mesh 1.5 times as fine, with the couplings faded out by 36 Å, changed the mean-field temperature by a median 1%. It changed those stiffnesses and magnon speeds that we would give as values by a median 3%, and one in ten by over 14%, and it reversed the order's stability against small turns in 9 of the metals.", "The remaining notes are on the crystal's structure and ground state.", "The Ir ions lie on a symmetry axis and, by a rough count from the net moment, may have their d level partly filled. Uniform strains that split it led to no clearly lower state, but no run started from a Jahn–Teller distortion that alternates from ion to ion. So r²SCAN could have missed a gap that needs such a distortion, or an order of the orbitals or charges."]}, "run_times": {"this_property": ["r²SCAN single point with exchange couplings (20 atoms, 392 k-points, spin-polarised): 8.5 min on 8 vCPUs (Intel Xeon).", "UppASD, classical Heisenberg Monte Carlo temperature scan with the model's ground state and spin waves (2 spins and 419 couplings per cell, supercells of some thousands of spins): 2.3 min on 2 vCPUs (AMD EPYC).", "Together these used 72 vCPU-minutes."]}}